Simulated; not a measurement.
{"series": "Adsorption of the compounds SiX4 on Mo(110), with half a layer of O in threefold hollows (2×1)", "what_changes": "the ligands", "about": "These values are gathered from the members' own records, and the series may have further members that aren't given here. A pair of members is compared in the methods that have both. The methods disagree on it if two put it in opposite orders, each by more than any stated margin, and it's otherwise too close to tell if one is within that margin. Signs are counted likewise. A percentage is null where the mean size is within the margin. Agreement between methods doesn't show that they're right.", "quantities": [{"quantity": "adsorption energy, in eV", "methods_and_checks": ["Plane-wave PAW DFT, with one adsorbate in a periodic slab's cell. A learned potential proposed the poses, r²SCAN+rVV10 relaxed the best, and the other functionals took its lowest structure, which they relaxed again on metals and left as it was elsewhere, so another form may be lower in them. Each value is for the lowest structure found in which the adsorbate stays whole, counted from the clean slab and the free adsorbate, and is negative for binding. A member that reacted in every start, or in effect in its lowest structure, is missing. Reactions weren't searched for and no barrier was calculated, so a member with no remark on a lower product may be only metastable too. Members can also differ in their cell, as each one's coverage shows, and unlike surfaces in their slab's thickness and in how fully they're ended."], "members": [{"member": "SiH4", "note": "0.9 per nm²; H bonded to the surface's Mo at 1.98 Å; the search also met a lower product of a reaction, at -1.34 eV in r²SCAN+rVV10; its class is unchecked against measurements", "r²SCAN+rVV10": -0.43, "rev-vdW-DF2": -0.38, "vdW-DF2": -0.25, "RPBE": -0.02}, {"member": "SiF4", "note": "0.9 per nm²; Si bonded to the surface's O at 1.72 Å, with 1 Si–F bond much stretched; the search also met a lower product of a reaction, at -0.84 eV in r²SCAN+rVV10; its class is unchecked against measurements; its own record has a doubt", "r²SCAN+rVV10": -0.44, "rev-vdW-DF2": -0.18}, {"member": "SiCl4", "note": "0.9 per nm²; no bond to the surface; the search also met a lower product of a reaction, at -2.07 eV in r²SCAN+rVV10; its class is unchecked against measurements", "r²SCAN+rVV10": -0.55, "rev-vdW-DF2": -0.44, "vdW-DF2": -0.43}, {"member": "Si(OEt)4", "note": "0.9 per nm²; O bonded to the surface's Mo at 2.51 Å; the search also met a lower product of a reaction, at -2.77 eV in r²SCAN+rVV10; its class is unchecked against measurements", "r²SCAN+rVV10": -1.71, "rev-vdW-DF2": -1.4, "vdW-DF2": -1.22}], "agreement": {"margin": 0.05, "all methods": {"on_each_member's_sign": {"agree": 3, "disagree": 0, "too_close_to_tell": 1}, "on_each_pair's_order": {"agree": 5, "disagree": 0, "too_close_to_tell": 1}}, "rev-vdW-DF2 against r²SCAN+rVV10": {"on_each_member's_sign": {"agree": 4, "disagree": 0}, "on_each_pair's_order": {"agree": 5, "disagree": 0, "too_close_to_tell": 1}, "mean_difference": 0.183, "mean_absolute_difference_as_percent_of_the_mean_size": 23.3, "mean_absolute_difference_in_changes_between_members_as_percent_of_their_mean_size": 23.5}, "vdW-DF2 against r²SCAN+rVV10": {"on_each_member's_sign": {"agree": 3, "disagree": 0}, "on_each_pair's_order": {"agree": 3, "disagree": 0}, "mean_difference": 0.263, "mean_absolute_difference_as_percent_of_the_mean_size": 29.4, "mean_absolute_difference_in_changes_between_members_as_percent_of_their_mean_size": 28.9}}}]}